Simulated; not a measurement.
{"title": "Diffusion of Au through WC, as an interstitial", "series": ["Au in conducting carbides, between the sites", "Guests in WC, between the sites"], "method": "Plane-wave PAW DFT in our DFT code, in a neutral periodic cell of the ideal crystal, of fixed size, at 0 K, with no zero-point energy or spin–orbit coupling. The learned potential PET-OMat-S 1.0 proposed starting structures, and gives none of the values. r²SCAN relaxed them with quicker settings: a 2×2×2 k-mesh, a smearing of 0.2 eV, coarser grids, larger cores for a host's late metals, and plane waves that fade out around 390 eV. r²SCAN's energies are single points at those structures, on a 6×6×6 mesh (interpolated from a coarser one) with that cutoff at 450 eV and a search for lower electronic and magnetic states, and are extrapolated from a smearing of 0.1 eV to none. PBEsol, RPBE and optB86b-vdW gave single points on the coarse mesh, with spin only where r²SCAN has moments and with those structures stretched to each one's own lattice, and take r²SCAN's correction for the mesh.", "search": "The potential found 14 forms and tried 111 paths between them. r²SCAN then made 42 relaxations, screened the saddles that could matter by single points, and made 39 climbing-image elastic bands, from bent starts. No saddle's vibrations were calculated. The search lets the guest push out a host atom that stays near, but adds no other defect to the ideal crystal. This is diffusion through the perfect lattice, while in a real film grain boundaries are often much faster.", "definitions": "The migration barrier is the highest saddle of the lowest path found on which the guest can travel without end, over the defect's lowest form. The highest saddle over the guest's own element is the solution energy plus the barrier. The guest comes from face-centred cubic Au. The host's formation energy takes its carbon from diamond. A relaxation volume is by how much the defect would swell the crystal at a fixed shape (which the bulk modulus also assumes), and directions are on the conventional cell's three axes.", "known_errors": "Interstitials' barriers in compounds haven't been checked against measurements. In tests, a final mesh 1.6 times as dense moved 9 barriers by 0.01 eV on average (0.4% of their size, and 0.03 eV at most), and 21 vacancies' formation energies by 0.03 eV on average (1.4% of their size, and 0.13 eV at most). Cells of twice the size moved 14 barriers by 0.09 eV on average (3.0% of their size, and 0.39 eV at most), and 12 vacancies' formation energies by 0.07 eV on average (2.3% of their size, and 0.29 eV at most). VASP in our DFT code's place moved 7 barriers by 0.01 eV on average (0.3% of their size, and 0.02 eV at most), and 4 vacancies' formation energies by 0.01 eV on average (0.3% of their size, and 0.02 eV at most). The search can miss a lower path or form. Of 53 routes that a test searched again, twice as hard and with other potentials, 4 ended with a saddle or a resting form over 0.1 eV lower, and 2 with one that much higher, by up to 23% of the barrier. ", "host": {"name": "WC", "structure": "WC type", "space_group": "P-6m2 (187)", "r²SCAN lattice constants, Å": [2.913, 2.913, 2.836], "r²SCAN bulk modulus, GPa": 404, "supercell": "128 sites, at least 11.34 Å from their images", "formation energy, eV per atom": {"r²SCAN": -0.23, "PBEsol": -0.25, "RPBE": -0.2, "optB86b-vdW": -0.25}, "r²SCAN mean Bader charges, e": {"W": 1.49, "C": -1.49}, "r²SCAN chemical potentials, in eV from the pure elements'": {"W-rich": {"W": 0.0, "C": -0.46}, "C-rich": {"W": -0.46, "C": 0.0}}}, "values": {"migration barrier, eV": {"r²SCAN": 2.64, "PBEsol": 2.55, "RPBE": 2.4, "optB86b-vdW": 2.47}, "solution energy, eV": {"r²SCAN": 13.7, "PBEsol": 13.17, "RPBE": 13.16, "optB86b-vdW": 13.25}, "highest saddle over the guest's own element, eV": {"r²SCAN": 16.33, "PBEsol": 15.72, "RPBE": 15.56, "optB86b-vdW": 15.72}, "directions": "That barrier is for travel within the (0 0 1) plane or any equivalent.", "migration barrier in all three dimensions (an upper bound), eV": {"r²SCAN": 4.21, "PBEsol": 4.58, "RPBE": 4.15, "optB86b-vdW": 4.31}, "with the guest never resting on a host atom's site": {"lowest such form over the lowest of all, eV": {"r²SCAN": 1.0, "PBEsol": 1.3, "RPBE": 1.01, "optB86b-vdW": 1.15}, "migration barrier from that form, eV": {"r²SCAN": 4.67, "PBEsol": 4.84, "RPBE": 4.55, "optB86b-vdW": 4.65}}, "agreement": "r²SCAN, PBEsol, RPBE and optB86b-vdW put the migration barrier from 2.40 to 2.64 eV, a spread of 9% of r²SCAN's value."}, "rates": {"about": "Each is log₁₀ of a rate in s⁻¹, as ν exp(−E/kT) with that functional's energy. ν is 4.4 THz, the frequency in a sine-shaped well of the limiting hop's r²SCAN height, length and mass. That leaves out the entropy and the number of equivalent hops, which can add two or more decades, and an error of 0.1 eV is 0.75 decades at 400 °C.", "one interstitial's passages over the highest saddle": {"100 °C": {"r²SCAN": -23.0, "PBEsol": -21.9, "RPBE": -19.8, "optB86b-vdW": -20.8}, "400 °C": {"r²SCAN": -7.1, "PBEsol": -6.5, "RPBE": -5.4, "optB86b-vdW": -5.9}, "800 °C": {"r²SCAN": 0.3, "PBEsol": 0.6, "RPBE": 1.4, "optB86b-vdW": 1.0}}}, "the lowest form, in r²SCAN": {"form": "The guest is on a site of C, 0.13 Å from its centre. An atom of C (2.0 Å from the guest) lies off the sites, 1.56 Å from an atom of C.", "guest's nearest atoms' distances, Å": {"C": [2.02], "W": [2.37, 2.37, 2.45, 2.45, 2.46, 2.46]}, "guest's Bader charge, e": -0.72, "guest's Bader volume, Å³": 14.3, "guest's moment, μB": 0.0, "relaxation volume, Å³": 22.1, "atoms around the guest (x y z from it, Å)": "C -0.01 2.02 0.00; W -0.03 -1.79 -1.55; W -0.03 -1.79 1.55; W 1.56 1.04 -1.58; W 1.56 1.04 1.58; W -1.59 1.02 -1.58; W -1.59 1.02 1.58; C 1.44 -2.47 0.00; C -0.02 0.12 -2.87; C -0.02 0.12 2.87; C -1.48 -2.48 0.00; C 2.90 0.15 0.00; C -2.93 0.15 0.00; C 1.39 2.69 0.00; C -1.42 2.68 0.00"}, "the highest saddle, in r²SCAN": {"on a hop in which": "an atom of C moves 1.79 Å and the guest moves 1.76 Å", "guest's nearest atoms' distances, Å": {"C": [2.07, 2.12, 2.38], "W": [2.32, 2.33, 2.47, 2.47]}, "guest's Bader charge, e": -0.59, "guest's Bader volume, Å³": 14.3, "guest's moment, μB": 0.0, "relaxation volume, Å³": 23.5, "atoms around the guest (x y z from it, Å)": "C -0.55 2.00 0.00; C 0.74 -1.99 0.00; W -0.92 -1.31 1.68; W -0.92 -1.31 -1.68; C 2.26 0.74 0.00; W 0.86 1.68 1.60; W 0.85 1.67 -1.60; W 2.16 -1.03 1.43; W 2.16 -1.03 -1.43; C -2.28 -1.95 0.00; W -2.21 1.53 1.42; W -2.21 1.53 -1.42; C -0.78 0.65 2.86; C -0.78 0.65 -2.87; C 0.64 3.21 0.00"}, "path": {"about": "Energies here are r²SCAN's with the quicker settings, over form A, which is the lowest with the final ones. These hops can be repeated without end, and each round advances the guest by 2.52 Å along [1 -1 0] on average.", "forms": {"A": {"energy, eV": 0.0, "form": "The guest is on a site of C, 0.13 Å from its centre. An atom of C (2.0 Å from the guest) lies off the sites, 1.56 Å from an atom of C."}, "B": {"energy, eV": 0.98, "form": "The guest lies off the sites, 1.61 Å from the nearest."}}, "hops": [{"from": "A", "to": "B", "in which": "an atom of C moves 1.79 Å and the guest moves 1.76 Å", "top, eV": 2.55}, {"from": "B", "to": "B", "in which": "an atom of C moves 0.67 Å", "top, eV": 1.07}, {"from": "B", "to": "A", "in which": "an atom of C moves 1.79 Å and the guest moves 1.76 Å", "top, eV": 2.55}]}, "run_times": ["r²SCAN relaxation of the perfect supercell, in our DFT code (128 atoms): 47 s on 16 vCPUs (AMD EPYC).", "r²SCAN single points at the full cutoff, on the fine mesh with a search for lower electronic states, and on the coarse mesh, in our DFT code, 7 runs (128 to 129 atoms): 473 to 1,378 s each on 16 vCPUs (AMD EPYC, AMD EPYC 9755, Intel Xeon).", "single points in PBEsol, RPBE, optB86b-vdW, in our DFT code, 2 runs (128 to 129 atoms): 138 to 1,653 s each on 8 vCPUs (AMD EPYC, AMD EPYC 9755).", "relaxations of a reference crystal or molecule in each functional, in our DFT code, 8 runs (1 to 8 atoms): 5 to 17 s each on 8 vCPUs (AMD EPYC, Intel Xeon).", "a search for forms and paths with the learned potential PET-OMat-S 1.0, which only proposes structures (129 atoms): 4,042 s on 8 vCPUs (AMD EPYC).", "a stretch of the search for the lowest path, which is many r²SCAN relaxations and elastic bands, in our DFT code, 10 runs (129 atoms): 2,061 to 5,262 s each on 16 vCPUs (AMD EPYC, Intel Xeon)."]}